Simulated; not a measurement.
{"material": "P6₃/mmc MoS₂(0001) on Pbam Ca₂SnO₄(010)", "family": "junctions of semiconductors and insulators", "design": {"substrate": "Ca2SnO4", "film": "MoS2", "fit": 1}, "method": "One abrupt interface between two stoichiometric slabs in vacuum, at 0 K, with the film strained to the substrate. Indices are on the axes of each space group's standard setting. Each crystal was relaxed beforehand in r²SCAN+rVV10 in VASP. The learned potential PET-MAD ranked its faces and endings, and with D3 chose the arrangement, and but for magnetic metals and some other magnets set the film's thinning and inner displacements and each slab's far face, which DFT holds as they are. r²SCAN+rVV10 in our DFT code (PAW, 480 eV, dipole correction) relaxed up to 6 Å on each side of the interface, and the same atoms of each slab alone, for up to three pairs of endings. The values are those of the pair with the highest work of separation less the cost of its two cuts, which is the potential's less what the bare slabs gain in DFT. Band edges are those of the unstrained bulk crystals in HSE06, plus any spin–orbit shift from r²SCAN in VASP, lined up by the atoms' potentials in each slab's middle, and followed to the interface along any field there.", "check_against_measurements": {"summary": "The valence offsets were compared with published measurements on 103 pairs, whatever face was measured, and the conduction offsets on 40, many of them derived from measured gaps. They were 0.91 and 0.93 eV off (root mean square). Half of the valence offsets were within 0.38 eV, but 19 missed by over 1 eV, and the worst by 3.9 eV. Sorted afterwards, those with a face that is said to be made neutral by a partly filled plane, or with a warning of a field, did no better than predicting no change, and those with a gap of over 6 eV were about 1.2 eV off. The work and the dipole are unchecked. About a fifth of the library was added after this comparison: most of its magnets, ordered alloys and semimetals, every crystal of over 24 atoms, and those with Pr, Nd or a noble gas.", "properties": {"valence offset": {"bar": "missed, with a mean error in a change of 0.92 eV, against a bar of 0.35 and 1.76 for predicting no change", "least_change_taken_as_resolved": "0.95 eV"}, "conduction offset": {"bar": "missed, with a mean error in a change of 0.70 eV, against a bar of 0.35 and 1.42 for predicting no change", "least_change_taken_as_resolved": "0.95 eV"}}}, "warnings": ["Nothing tests how far the two crystals would react in time, or whether this interface could be grown. Other faces, endings or oxygen contents can give very different values."], "substrate": {"formula": "Ca2SnO4", "space_group": "Pbam", "lattice_lengths_A": [5.748, 9.68, 3.268], "face": "(010)", "cells_in_the_ending": 1, "outer_planes_before_relaxing": "CaO, CaO at 1.3 Å, O at 2.6 Å", "on_the_relaxed_bare_face": "each element's outermost atom lies at a depth of 0.0 Å for O, 0.0 Å for Ca and 2.9 Å for Sn", "hse06_gap_eV": 4.47, "r2scan_rvv10_gap_without_spin_orbit_coupling_eV": 3.46, "spin_orbit_coupling_included": true, "bare_ionisation_energy_eV": 6.03, "bare_electron_affinity_eV": 1.55}, "film": {"formula": "MoS2", "space_group": "P6_3/mmc", "lattice_lengths_A": [3.175, 3.175, 12.402], "face": "(0001)", "cells_in_the_ending": 1, "outer_planes_before_relaxing": "S, Mo at 1.6 Å", "on_the_relaxed_bare_face": "each element's outermost atom lies at a depth of 0.0 Å for S and 1.5 Å for Mo", "note": "The lattice lengths are the unstrained crystal's, and the bare levels the strained film's.", "hse06_gap_eV": 1.45, "r2scan_rvv10_gap_without_spin_orbit_coupling_eV": 1.01, "spin_orbit_coupling_included": true, "bare_ionisation_energy_eV": 5.91, "bare_electron_affinity_eV": 4.46}, "fit": "2 cells of MoS₂(0001) on 1 of Ca₂SnO₄(010), with [11-20] along [001], in 18.8 Å² and 52 atoms; the film is strained by +4.5% and +2.9% in the plane and −1.4% along its normal", "values": {"valence_offset_eV": 0.92, "conduction_offset_eV": -2.11, "work_of_separation_J_per_m2": 0.57, "shortest_distance_across_A": 3.11, "interface_dipole_eV": 0.8, "alignment": "straddling (type I), with the lower conduction edge in MoS₂ and the higher valence edge in MoS₂"}, "standard_errors": {"work_of_separation_J_per_m2": 0.02, "valence_offset_eV": 0.08, "conduction_offset_eV": 0.08, "interface_dipole_eV": 0.07, "shortest_distance_across_A": 0.07}, "definitions": {"valence_offset_eV": "The film's valence edge less the substrate's.", "conduction_offset_eV": "The film's conduction edge less the substrate's.", "work_of_separation_J_per_m2": "The energy to part the interface into two relaxed slabs, with the film still strained.", "shortest_distance_across_A": "The shortest distance between an atom of the substrate and one of the film.", "interface_dipole_eV": "How far joining raises the film's levels against the substrate's, from where a common vacuum level puts them.", "standard_errors": "Rough allowances for tied endings, a field in a slab, charge in r²SCAN's bands or a semimetal's gap on the k-mesh. They aren't statistical, and leave out the method's own error."}, "search": ["the learned potential PET-MAD, with D3's dispersion, relaxed 48 placings of 3 pairs of endings, and has a work of separation of 0.74 J/m² for this one", "Ca₂SnO₄ ends, before relaxing and in one cell of its face, in CaO, CaO at 1.3 Å, O at 2.6 Å", "MoS₂ ends, before relaxing and in one cell of its face, in S, Mo at 1.6 Å"], "other_endings": ["in the same DFT with Ca₂SnO₄ ending in CaO, O at 1.4 Å, Sn at 1.9 Å, O at 2.3 Å, which ranks 0.04 J/m² behind: valence offset +0.76 eV, conduction offset −2.27 eV, dipole +0.66 eV and work of separation 0.53 J/m², with a bare ionisation energy of 6.00 eV for Ca₂SnO₄ and S–O nearest across (its joined cell's furthest atom, of O, moved 0.25 Å)", "in the same DFT with Ca₂SnO₄ ending in O, Sn at 0.5 Å, O at 1.0 Å, CaO at 2.3 Å, which ranks 0.05 J/m² behind: valence offset +1.38 eV, conduction offset −1.65 eV, dipole −0.62 eV and work of separation 0.52 J/m², with a bare ionisation energy of 7.91 eV for Ca₂SnO₄ and S–O nearest across (its joined cell's furthest atom, of O, moved 0.18 Å)", "another pair of endings ties with the first, in this ranking or in the potential's alone, so its values could have come first"], "bonding": "shortest distance across 3.11 Å (S–O, the film's atom first); contacts within 1.17 times their covalent radii and 0.7 Å of both atoms' shortest: S–Ca 10.6 per nm² at 3.11–3.12 Å", "structure": {"cell_A": [[3.268, 0.0, 0.0], [0.0, 5.748, 0.0], [0.0, 0.0, 56.0]], "symbols": "O Sn O Ca O O Ca O Sn O Ca O O Ca O Sn O Ca O O Ca O Sn O Ca O O Ca S Mo S S Mo S S Mo S S Mo S S Mo S S Mo S S Mo S S Mo S", "substrate_atoms": 28, "positions_from_the_learned_potential_A": [[3.27, 1.08, 7.1], [1.63, 5.71, 7.71], [0.0, 4.42, 8.08], [3.27, 2.47, 9.28], [1.63, 0.8, 9.54], [1.63, 3.65, 10.55], [3.27, 5.34, 10.73], [3.27, 1.57, 11.98], [1.63, 2.87, 12.42], [0.0, 4.18, 12.9], [0.0, 0.4, 14.18], [1.63, 2.09, 14.29], [1.63, 4.96, 15.39], [0.0, 3.28, 15.5], [0.0, 1.31, 16.79], [1.63, 0.0, 17.26], [0.0, 4.44, 17.74], [0.0, 2.47, 19.02], [1.63, 0.79, 19.13], [1.63, 3.66, 20.2], [0.0, 5.35, 20.35], [0.0, 1.6, 21.6], [1.64, 2.9, 22.08], [0.0, 4.21, 22.51], [0.01, 0.46, 23.84], [1.64, 2.17, 23.98], [1.64, 5.05, 24.93], [0.0, 3.56, 25.01], [1.67, 0.94, 48.9], [0.03, 5.72, 47.38], [1.67, 0.94, 45.85], [0.03, 5.71, 42.81], [1.67, 0.92, 41.29], [0.03, 5.71, 39.77], [1.67, 0.93, 36.7], [0.03, 5.71, 35.18], [1.67, 0.93, 33.65], [0.02, 5.71, 30.65], [1.65, 0.92, 29.12], [0.02, 5.73, 27.59], [0.03, 3.81, 48.9], [1.67, 2.85, 47.38], [0.03, 3.81, 45.85], [1.67, 2.83, 42.81], [0.03, 3.8, 41.29], [1.66, 2.83, 39.77], [0.03, 3.8, 36.7], [1.67, 2.84, 35.18], [0.03, 3.8, 33.65], [1.65, 2.85, 30.64], [0.02, 3.82, 29.11], [1.65, 2.83, 27.6]], "relaxed_positions_A": [[3.27, 1.08, 7.1], [1.63, 5.71, 7.71], [0.0, 4.42, 8.08], [3.27, 2.47, 9.28], [1.63, 0.8, 9.54], [1.63, 3.65, 10.55], [3.27, 5.34, 10.73], [3.27, 1.57, 11.98], [1.63, 2.87, 12.42], [0.0, 4.18, 12.9], [0.0, 0.4, 14.18], [1.63, 2.09, 14.29], [1.63, 4.96, 15.39], [0.0, 3.28, 15.5], [0.0, 1.31, 16.79], [1.63, 0.0, 17.26], [0.0, 4.44, 17.74], [0.0, 2.47, 19.02], [1.63, 0.79, 19.13], [1.63, 3.66, 20.22], [0.0, 5.34, 20.34], [0.0, 1.58, 21.62], [1.64, 2.88, 22.09], [0.0, 4.19, 22.54], [0.0, 0.44, 23.84], [1.64, 2.15, 23.99], [1.64, 5.04, 24.98], [0.0, 3.53, 25.0], [1.65, 0.96, 48.93], [0.02, 5.74, 47.4], [1.65, 0.96, 45.88], [0.02, 5.72, 42.84], [1.65, 0.94, 41.32], [0.01, 5.73, 39.79], [1.65, 0.94, 36.73], [0.02, 5.73, 35.2], [1.65, 0.94, 33.68], [0.01, 5.71, 30.6], [1.65, 0.92, 29.08], [0.01, 5.74, 27.53], [0.02, 3.83, 48.93], [1.65, 2.87, 47.4], [0.02, 3.83, 45.88], [1.65, 2.85, 42.84], [0.02, 3.81, 41.32], [1.65, 2.85, 39.79], [0.02, 3.82, 36.73], [1.65, 2.86, 35.2], [0.02, 3.82, 33.68], [1.65, 2.86, 30.58], [0.01, 3.83, 29.06], [1.65, 2.83, 27.56]], "largest_force_eV_per_A": 0.051}, "run_times": ["structure search with the learned potential PET-MAD and D3 (52 atoms): 117 s on 16 vCPUs (Intel Xeon).", "r²SCAN+rVV10 potentials and edges of a bulk crystal in our DFT code, 2 runs (6 to 14 atoms): 5 to 17 s each on 16 vCPUs (Intel Xeon).", "HSE06 band edges of a bulk crystal in our DFT code, 2 runs (6 to 14 atoms): 6 to 13 s each on 16 vCPUs (AMD EPYC).", "r²SCAN+rVV10 relaxation of a slab in our DFT code, 7 runs (24 to 52 atoms): 51 to 442 s each on 16 vCPUs (AMD EPYC, Intel Xeon).", "r²SCAN+rVV10 single point of a slab in our DFT code, 7 runs (24 to 52 atoms): 24 to 181 s each on 16 vCPUs (AMD EPYC, Intel Xeon)."]}